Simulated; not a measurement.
{"material": "I4mm Pb₂ZrTiO₆(100) [perovskite (110)] on I-42d ZnCN₂(100)", "family": "junctions of semiconductors and insulators", "design": {"substrate": "ZnCN2", "film": "Pb2ZrTiO6", "fit": 1}, "method": "One abrupt interface between two stoichiometric slabs in vacuum, at 0 K, with the film strained to the substrate. Indices are on the axes of each space group's standard setting. Each crystal was relaxed beforehand in r²SCAN+rVV10 in VASP. The learned potential PET-MAD ranked its faces and endings, and with D3 chose the arrangement, and but for magnetic metals and some other magnets set the film's thinning and inner displacements and each slab's far face, which DFT holds as they are. r²SCAN+rVV10 in our DFT code (PAW, 480 eV, dipole correction) relaxed up to 6 Å on each side of the interface, and the same atoms of each slab alone, for up to three pairs of endings. The values are those of the pair with the highest work of separation less the cost of its two cuts, which is the potential's less what the bare slabs gain in DFT. That pair's bare film is then compared, by its shape, with a table, made once beforehand, of the substrates that this library's calculations relaxed for the same cut of its face. Here the most like of them lies clearly above the lowest in a cell that tiles this one, of those with no more paired anions. So the film is also started from that lowest slab, strained to fit, and relaxed and run in the same way as the search's. It ends 0.23 J/m² lower, so the work of separation, the film's bare levels and the dipole are that film's. The field that carries the film's band edges to the interface in the joined cell is still fitted with the search's own film. Band edges are those of the unstrained bulk crystals in HSE06, plus any spin–orbit shift, lined up by the atoms' potentials in each slab's middle, and followed to the interface along any field there. The spin–orbit shifts of Pb₂ZrTiO₆ are HSE06's own, on that build. They're how far the whole zone's edges move, against the mean potential, when the coupling is turned on. The spin–orbit shifts of ZnCN₂ are from r²SCAN in VASP.", "check_against_measurements": {"summary": "The valence offsets were compared with published measurements on 103 pairs, whatever face was measured, and the conduction offsets on 40, many of them derived from measured gaps. They were 0.91 and 0.93 eV off (root mean square). Half of the valence offsets were within 0.38 eV, but 19 missed by over 1 eV, and the worst by 3.9 eV. Sorted afterwards, those with a face that is said to be made neutral by a partly filled plane, or with a warning of a field, did no better than predicting no change, and those with a gap of over 6 eV were about 1.2 eV off. The work and the dipole are unchecked. About a fifth of the library was added after this comparison: most of its magnets, ordered alloys and semimetals, every crystal of over 24 atoms, and those with Pr, Nd or a noble gas.", "properties": {"valence offset": {"bar": "missed, with a mean error in a change of 0.92 eV, against a bar of 0.35 and 1.76 for predicting no change", "least_change_taken_as_resolved": "0.95 eV"}, "conduction offset": {"bar": "missed, with a mean error in a change of 0.70 eV, against a bar of 0.35 and 1.42 for predicting no change", "least_change_taken_as_resolved": "0.95 eV"}}}, "known_limit": "Our DFT code often warns that a k-mesh, which is shifted off Γ, lacks the crystal's symmetry. For 107 bulk crystals with that warning, the HSE06 gaps were within 0.1 eV of VASP's. Its effect on the slabs is untested.", "warnings": ["Pb₂ZrTiO₆ is a small ordered cell, which stands for a crystal whose mixed atoms are usually disordered. Its gap and band edges may differ from a random one's by a few tenths of an eV.", "Nothing tests how far the two crystals would react in time, or whether this interface could be grown. Other faces, endings or oxygen contents can give very different values."], "caution": "Some of these results are doubtful; see the notes after them.", "substrate": {"formula": "ZnCN2", "space_group": "I-42d", "lattice_lengths_A": [8.693, 8.693, 5.449], "face": "(100)", "cells_in_the_ending": 1, "outer_planes_before_relaxing": "Zn, CN₂ at 1.0 Å, N₂ at 2.1 Å, Zn₂C₂ at 2.6 Å", "on_the_relaxed_bare_face": "each element's outermost atom lies at a depth of 0.0 Å for N, 0.4 Å for C and 0.7 Å for Zn", "hse06_gap_eV": 4.92, "r2scan_rvv10_gap_without_spin_orbit_coupling_eV": 3.79, "spin_orbit_coupling_included": true, "bare_ionisation_energy_eV": 7.8, "bare_electron_affinity_eV": 2.89}, "film": {"formula": "Pb2ZrTiO6", "space_group": "I4mm", "lattice_lengths_A": [5.683, 5.683, 8.287], "face": "(100)", "cells_in_the_ending": 1, "outer_planes_before_relaxing": "O₂, Pb₂ZrTiO₂ at 1.5 Å, O₄ at 2.9 Å (the cut goes through a plane of O₄, and leaves it partly filled, with O₂)", "on_the_relaxed_bare_face": "each element's outermost atom lies at a depth of 0.0 Å for Pb, 0.7 Å for O, 2.1 Å for Zr and 2.4 Å for Ti", "note": "The lattice lengths are the unstrained crystal's, and the bare levels the strained film's.", "hse06_gap_eV": 3.11, "r2scan_rvv10_gap_without_spin_orbit_coupling_eV": 2.58, "spin_orbit_coupling_included": true, "bare_ionisation_energy_eV": 5.48, "bare_electron_affinity_eV": 2.37}, "fit": "1 cell of Pb₂ZrTiO₆(100) on 1 of ZnCN₂(100), with [010] along [001], in 47.4 Å² and 150 atoms; the film is strained by +4.9% and −4.1% in the plane and +0.1% along its normal", "values": {"valence_offset_eV": 1.12, "conduction_offset_eV": -0.69, "work_of_separation_J_per_m2": 0.66, "shortest_distance_across_A": 1.92, "interface_dipole_eV": -1.2, "alignment": "straddling (type I), with the lower conduction edge in Pb₂ZrTiO₆ and the higher valence edge in Pb₂ZrTiO₆"}, "standard_errors": {"valence_offset_eV": 0.09, "conduction_offset_eV": 0.09, "work_of_separation_J_per_m2": 0.01, "interface_dipole_eV": 0.15}, "definitions": {"valence_offset_eV": "The film's valence edge less the substrate's.", "conduction_offset_eV": "The film's conduction edge less the substrate's.", "work_of_separation_J_per_m2": "The energy to part the interface into two relaxed slabs, with the film still strained.", "shortest_distance_across_A": "The shortest distance between an atom of the substrate and one of the film.", "interface_dipole_eV": "How far joining raises the film's levels against the substrate's, from where a common vacuum level puts them.", "standard_errors": "Rough allowances for tied endings or joined cells, a field in a slab, charge in r²SCAN's bands or a semimetal's gap on the k-mesh. They aren't statistical, and leave out the method's own error."}, "search": ["the learned potential PET-MAD, with D3's dispersion, relaxed 48 placings of 2 pairs of endings, and has a work of separation of 0.88 J/m² for this one, against its own bare slabs", "ZnCN₂ ends, before relaxing and in one cell of its face, in Zn, CN₂ at 1.0 Å, N₂ at 2.1 Å, Zn₂C₂ at 2.6 Å", "Pb₂ZrTiO₆ ends, before relaxing and in one cell of its face, in O₂, Pb₂ZrTiO₂ at 1.5 Å, O₄ at 2.9 Å (the cut goes through a plane of O₄, and leaves it partly filled, with O₂)", "Pb₂ZrTiO₆'s indices are on its ordered cell's axes, and its (100) is the (110) face of its parent perovskite"], "other_endings": ["with ZnCN₂ ending in N, ZnC at 0.5 Å, N at 1.0 Å, ZnCN₂ at 2.1 Å (the cut goes through a plane of Zn₂C₂, and leaves it partly filled, with ZnC), the search's own cells rank 0.01 J/m² behind in the same DFT, and that pair was taken no further", "another pair of endings ties with the first, in this ranking or in the potential's alone, so its values could have come first"], "bonding": "shortest distance across 1.92 Å (O–Zn, the film's atom first); contacts within 1.17 times their covalent radii and 0.7 Å of both atoms' shortest: O–Zn 2.1 per nm² at 1.92 Å, Zr–N 2.1 per nm² at 2.37 Å", "structure": {"cell_A": [[5.449, 0.0, 0.0], [0.0, 8.693, 0.0], [0.0, 0.0, 56.0]], "symbols": "Zn C N N N N Zn Zn C C N N N N C Zn Zn C N N N N Zn Zn C C N N N N C Zn Zn C N N N N Zn Zn C C N N N N C Zn Zn C N N N N Zn Zn C C N N N N C Zn Zn C N N N N Zn Zn C C N N N N C Zn O O Pb Pb Zr Ti O O O O O O Pb Pb Zr Ti O O O O O O Pb Pb Zr Ti O O O O O O Pb Pb Zr Ti O O O O O O Pb Pb Zr Ti O O O O O O Pb Pb Zr Ti O O O O O O Pb Pb Zr Ti O O O O", "substrate_atoms": 80, "positions_from_the_learned_potential_A": [[2.03, 2.2, 7.31], [4.77, 2.17, 7.14], [3.78, 2.89, 7.17], [0.3, 1.46, 7.15], [1.64, 4.18, 8.31], [2.44, 0.16, 8.31], [3.47, 4.01, 8.96], [0.62, 0.34, 8.94], [3.44, 8.45, 8.85], [0.64, 4.59, 8.85], [4.48, 8.06, 9.37], [5.05, 4.99, 9.38], [0.91, 1.72, 10.44], [3.17, 2.63, 10.44], [2.04, 2.17, 10.48], [4.77, 6.53, 10.61], [4.77, 2.17, 11.48], [2.04, 6.52, 11.6], [0.94, 7.05, 11.63], [3.15, 5.99, 11.63], [4.52, 0.62, 12.7], [5.02, 3.73, 12.7], [0.68, 8.3, 13.21], [3.41, 4.74, 13.21], [0.68, 3.76, 13.21], [3.41, 0.58, 13.21], [1.8, 3.73, 13.72], [2.29, 0.62, 13.72], [3.65, 6.01, 14.77], [0.43, 7.03, 14.77], [4.77, 6.52, 14.8], [2.04, 2.17, 14.99], [2.04, 6.52, 15.78], [4.77, 2.17, 15.97], [3.65, 2.68, 16.0], [0.43, 1.66, 16.0], [1.8, 4.96, 17.05], [2.29, 8.07, 17.05], [3.41, 3.95, 17.56], [0.68, 0.39, 17.56], [3.41, 8.11, 17.56], [0.68, 4.93, 17.56], [4.52, 8.07, 18.07], [5.02, 4.96, 18.07], [0.93, 1.66, 19.11], [3.16, 2.68, 19.11], [2.04, 2.17, 19.15], [4.77, 6.52, 19.34], [4.77, 2.17, 20.12], [2.04, 6.52, 20.31], [0.93, 7.03, 20.35], [3.16, 6.01, 20.35], [4.52, 0.62, 21.39], [5.02, 3.73, 21.39], [0.68, 8.3, 21.9], [3.41, 4.74, 21.9], [0.68, 3.76, 21.9], [3.41, 0.58, 21.9], [1.8, 3.73, 22.41], [2.29, 0.62, 22.41], [3.65, 6.0, 23.46], [0.35, 7.17, 23.67], [4.71, 6.57, 23.58], [2.06, 2.2, 23.66], [2.01, 6.18, 24.55], [4.78, 2.17, 24.6], [3.67, 2.67, 24.65], [0.44, 1.66, 24.6], [1.54, 4.73, 25.73], [2.27, 7.81, 25.74], [3.16, 3.83, 26.31], [0.52, 8.53, 25.33], [3.36, 8.13, 26.15], [0.41, 4.76, 26.25], [4.47, 8.41, 26.57], [4.76, 4.82, 26.72], [1.03, 1.28, 28.53], [3.01, 2.33, 27.6], [1.99, 1.82, 28.03], [4.56, 1.1, 27.97], [2.43, 0.72, 48.58], [5.18, 5.03, 48.86], [3.33, 2.59, 47.71], [3.66, 6.72, 48.52], [0.78, 0.61, 47.52], [0.67, 4.73, 47.41], [0.08, 7.48, 47.66], [0.92, 2.87, 47.43], [5.09, 5.07, 45.95], [2.35, 5.4, 46.79], [1.74, 0.6, 45.84], [4.44, 1.08, 46.25], [0.5, 6.99, 44.67], [0.64, 2.56, 44.71], [3.3, 5.02, 44.9], [3.35, 0.52, 44.83], [3.07, 3.11, 44.96], [3.51, 7.4, 44.75], [1.99, 0.97, 43.43], [4.64, 0.97, 43.43], [4.72, 5.32, 43.33], [1.92, 5.32, 43.32], [3.32, 2.53, 41.95], [3.32, 6.86, 41.95], [0.59, 0.56, 41.95], [0.59, 4.9, 41.95], [0.59, 7.34, 41.95], [0.59, 3.11, 41.95], [4.72, 5.31, 40.58], [1.92, 5.32, 40.58], [2.0, 0.97, 40.48], [4.64, 0.97, 40.48], [0.59, 6.88, 39.11], [0.59, 2.51, 39.11], [3.32, 4.91, 39.11], [3.32, 0.55, 39.11], [3.32, 2.99, 39.11], [3.32, 7.46, 39.11], [1.99, 0.97, 37.74], [4.64, 0.97, 37.74], [4.72, 5.32, 37.64], [1.92, 5.32, 37.64], [3.32, 2.53, 36.26], [3.32, 6.86, 36.26], [0.59, 0.56, 36.26], [0.59, 4.9, 36.26], [0.59, 7.34, 36.27], [0.59, 3.11, 36.27], [4.72, 5.31, 34.89], [1.92, 5.32, 34.89], [1.94, 0.93, 34.76], [4.51, 0.97, 34.94], [0.69, 7.02, 33.55], [0.53, 2.56, 33.48], [3.33, 5.06, 33.33], [3.3, 0.49, 33.41], [3.52, 3.12, 33.24], [3.16, 7.37, 33.47], [2.13, 1.02, 32.03], [4.88, 0.67, 32.41], [4.22, 5.41, 31.4], [1.51, 5.07, 32.31], [3.28, 2.65, 30.75], [2.94, 6.65, 29.62], [0.48, 0.55, 30.67], [0.49, 4.76, 30.83], [1.05, 7.39, 30.64], [0.22, 2.92, 30.92], [1.49, 4.94, 29.4], [4.1, 0.6, 29.8]], "relaxed_positions_A": [[2.03, 2.2, 7.31], [4.77, 2.17, 7.14], [3.78, 2.89, 7.17], [0.3, 1.46, 7.15], [1.64, 4.18, 8.31], [2.44, 0.16, 8.31], [3.47, 4.01, 8.96], [0.62, 0.34, 8.94], [3.44, 8.45, 8.85], [0.64, 4.59, 8.85], [4.48, 8.06, 9.37], [5.05, 4.99, 9.38], [0.91, 1.72, 10.44], [3.17, 2.63, 10.44], [2.04, 2.17, 10.48], [4.77, 6.53, 10.61], [4.77, 2.17, 11.48], [2.04, 6.52, 11.6], [0.94, 7.05, 11.63], [3.15, 5.99, 11.63], [4.52, 0.62, 12.7], [5.02, 3.73, 12.7], [0.68, 8.3, 13.21], [3.41, 4.74, 13.21], [0.68, 3.76, 13.21], [3.41, 0.58, 13.21], [1.8, 3.73, 13.72], [2.29, 0.62, 13.72], [3.65, 6.01, 14.77], [0.43, 7.03, 14.77], [4.77, 6.52, 14.8], [2.04, 2.17, 14.99], [2.04, 6.52, 15.78], [4.77, 2.17, 15.97], [3.65, 2.68, 16.0], [0.43, 1.66, 16.0], [1.8, 4.96, 17.05], [2.29, 8.07, 17.05], [3.41, 3.95, 17.56], [0.68, 0.39, 17.56], [3.41, 8.11, 17.56], [0.68, 4.93, 17.56], [4.52, 8.07, 18.07], [5.02, 4.96, 18.07], [0.93, 1.66, 19.11], [3.16, 2.68, 19.11], [2.04, 2.17, 19.15], [4.77, 6.52, 19.34], [4.77, 2.17, 20.12], [2.04, 6.52, 20.31], [0.93, 7.03, 20.35], [3.16, 6.01, 20.35], [4.52, 0.62, 21.39], [5.02, 3.73, 21.39], [0.68, 8.3, 21.9], [3.41, 4.74, 21.9], [0.68, 3.76, 21.9], [3.41, 0.58, 21.9], [1.8, 3.73, 22.41], [2.29, 0.62, 22.41], [3.66, 5.99, 23.46], [0.38, 7.13, 23.62], [4.73, 6.55, 23.56], [2.06, 2.21, 23.69], [2.01, 6.15, 24.56], [4.78, 2.17, 24.59], [3.69, 2.68, 24.63], [0.44, 1.64, 24.59], [1.55, 4.68, 25.71], [2.28, 7.79, 25.72], [3.16, 3.81, 26.38], [0.56, 8.55, 25.38], [3.39, 8.08, 26.14], [0.41, 4.73, 26.25], [4.51, 8.32, 26.57], [4.77, 4.81, 26.72], [1.02, 1.25, 28.52], [3.04, 2.25, 27.57], [1.99, 1.77, 28.01], [4.55, 1.0, 28.03], [2.4, 0.72, 48.6], [5.15, 5.02, 48.88], [3.3, 2.58, 47.73], [3.64, 6.72, 48.54], [0.76, 0.6, 47.54], [0.64, 4.73, 47.43], [0.06, 7.48, 47.68], [0.89, 2.87, 47.45], [5.06, 5.07, 45.97], [2.33, 5.39, 46.81], [1.71, 0.59, 45.86], [4.42, 1.08, 46.27], [0.47, 6.99, 44.69], [0.61, 2.56, 44.73], [3.27, 5.02, 44.92], [3.33, 0.51, 44.85], [3.04, 3.1, 44.98], [3.48, 7.4, 44.77], [1.97, 0.96, 43.45], [4.61, 0.96, 43.45], [4.69, 5.31, 43.35], [1.89, 5.31, 43.34], [3.29, 2.52, 41.97], [3.29, 6.85, 41.97], [0.56, 0.55, 41.97], [0.56, 4.89, 41.97], [0.56, 7.33, 41.97], [0.57, 3.11, 41.97], [4.69, 5.31, 40.6], [1.89, 5.31, 40.6], [1.97, 0.96, 40.5], [4.61, 0.96, 40.5], [0.56, 6.87, 39.13], [0.56, 2.5, 39.13], [3.29, 4.9, 39.13], [3.29, 0.55, 39.13], [3.29, 2.98, 39.13], [3.29, 7.45, 39.13], [1.97, 0.96, 37.76], [4.61, 0.96, 37.76], [4.69, 5.31, 37.66], [1.89, 5.31, 37.66], [3.29, 2.52, 36.28], [3.29, 6.85, 36.28], [0.56, 0.55, 36.28], [0.56, 4.89, 36.28], [0.56, 7.33, 36.29], [0.57, 3.11, 36.29], [4.69, 5.31, 34.91], [1.89, 5.31, 34.91], [1.93, 0.93, 34.78], [4.5, 0.98, 34.94], [0.66, 7.02, 33.58], [0.52, 2.56, 33.53], [3.3, 5.06, 33.36], [3.28, 0.49, 33.44], [3.5, 3.12, 33.23], [3.14, 7.37, 33.49], [2.12, 1.02, 32.04], [4.87, 0.66, 32.44], [4.18, 5.4, 31.41], [1.48, 5.06, 32.32], [3.25, 2.68, 30.79], [2.92, 6.66, 29.7], [0.46, 0.56, 30.72], [0.46, 4.75, 30.84], [1.02, 7.39, 30.68], [0.21, 2.92, 30.93], [1.48, 4.94, 29.42], [4.07, 0.58, 29.84]], "largest_force_eV_per_A": 0.046}, "notes_on_the_results": {"warnings": ["The slab of Pb₂ZrTiO₆ carries a field, by which its levels are put 0.15 eV lower at the interface than in its middle. The values are less sure for that.", "In the slab of Pb₂ZrTiO₆, the elements' potentials have shifted from the bulk's by amounts that differ by 0.37 eV, and their mean places its edges.", "Pb₂ZrTiO₆'s bare levels, and so the dipole, are those of its partly filled plane, and may be far from a real surface's. So may the line-up, where the crystals hardly bond.", "The joined cell has rearranged, moving an atom of Zn in ZnCN₂ by 1.4 Å, and another search could end elsewhere.", "Alone, the slab of ZnCN₂ has rearranged, moving an atom of Zn by 1.3 Å, much as in the joined cell. Its bare levels are that slab's, and the work is measured against it.", "Alone, the slab of Pb₂ZrTiO₆ has rearranged, moving an atom of O by 2.8 Å. Its bare levels are that slab's, and the work is measured against it.", "The joined cell is the search's own, and wasn't started again from the lower bare film, so it may not be the lowest. A lower one would have a higher work, and could have another line-up and dipole.", "The comparison with measurements had each search's own bare slabs and joined cell, so it doesn't test a work that is found this way.", "The comparison with measurements had no search of the whole zone, and took every spin–orbit shift from r²SCAN, so it doesn't test how the edges of Pb₂ZrTiO₆ are found here."]}, "run_times": ["structure search with the learned potential PET-MAD and D3 (150 atoms): 851 s on 16 vCPUs (AMD EPYC).", "r²SCAN+rVV10 potentials and edges of a bulk crystal in our DFT code, 2 runs (10 to 16 atoms): 7 to 10 s each on 16 vCPUs (AMD EPYC).", "HSE06 band edges of a bulk crystal in our DFT code, 2 runs (10 to 16 atoms): 15 to 39 s each on 16 vCPUs (AMD EPYC, Intel Xeon).", "r²SCAN+rVV10 relaxation of a slab in our DFT code, 5 runs (70 to 150 atoms): 66 to 1,368 s each on 16 vCPUs (AMD EPYC, Intel Xeon).", "r²SCAN+rVV10 single point of a slab in our DFT code, 5 runs (70 to 150 atoms): 44 to 293 s each on 16 vCPUs (AMD EPYC, Intel Xeon).", "r²SCAN+rVV10 relaxation of the film that starts from the table's slab in our DFT code (70 atoms): 115 s on 16 vCPUs (Intel Xeon).", "r²SCAN+rVV10 single point of the film that starts from the table's slab in our DFT code (70 atoms): 47 s on 16 vCPUs (Intel Xeon).", "HSE06 band edges of ZnCN₂, at listed points and over the zone, in our DFT code (16 atoms): 23 s on 16 vCPUs (Intel Xeon).", "HSE06 band edges of Pb₂ZrTiO₆, at listed points and over the zone, in our DFT code (10 atoms): 21 s on 16 vCPUs (AMD EPYC).", "HSE06 band edges of Pb₂ZrTiO₆ over the zone, without and with spin–orbit coupling, each started from r²SCAN, in our DFT code (10 atoms): 351 s on 16 vCPUs (Intel Xeon)."]}